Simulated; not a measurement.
{"material": "Cmcm NiB(010) on P2₁2₁2₁ As₂O₅(100)", "family": "metals on semiconductors and insulators", "design": {"substrate": "As2O5", "film": "NiB", "fit": 1}, "method": "One abrupt interface between two stoichiometric slabs in vacuum, at 0 K, with the film strained to the substrate. Indices are on the axes of each space group's standard setting. Each crystal was relaxed beforehand in r²SCAN+rVV10 in VASP. The learned potential PET-MAD ranked its faces and endings, and with D3 chose the arrangement, and but for magnetic metals and some other magnets set the film's thinning and inner displacements and each slab's far face, which DFT holds as they are. r²SCAN+rVV10 in our DFT code (PAW, 480 eV, dipole correction) relaxed up to 6 Å on each side of the interface, and the same atoms of each slab alone, for up to three pairs of endings. The values are those of the pair with the highest work of separation less the cost of its two cuts, which is the potential's less what the bare slabs gain in DFT. Band edges are those of the unstrained bulk crystals in HSE06, plus any spin–orbit shift from r²SCAN in VASP, lined up by the atoms' potentials in each slab's middle, and followed to the interface along any field there.", "check_against_measurements": {"summary": "The barriers were compared with published measurements on 249 pairs, whatever face was measured and with a pair's two barriers related by its measured gap, and were 0.45 eV off for electrons and 0.53 for holes (root mean square), with the largest misses on wide gaps. Their differences between two substrates under one metal beat predicting none, though for electrons only narrowly without the gaps of over 5 eV, but those between two metals on one substrate didn't: they were 0.44 eV off against 0.38, though 70% of those measured at 0.2 eV or more had the right sign. The works were compared with those of 62 pairs, mostly from liquid drops on ceramics or glass and then raised by 28% (the median by which the solid metals' calculated surface energies exceed their liquids' measured surface tensions), and were 0.76 J/m² too high on average, most of all on nitrides, SiC and diamond, and their differences were worse than predicting none (1.04 against 0.54 J/m²). The dipole is unchecked. Where two metals' barriers were calculated to differ by 0.65 eV or more, the measured difference was typically a third of that, so a ranking of metals is the calculation's, and may not hold in real contacts. The 25 electron barriers that were calculated at 0.6 eV or less, with 1.5 eV or more for holes, were 0.5 eV too low on average. About a fifth of the library was added after this comparison: most of its magnets, ordered alloys and semimetals, every crystal of over 24 atoms, and those with Pr, Nd or a noble gas. Eleven electron barriers with those metals, seven of them Cr's, were then 0.77 eV off, or 0.43 without Cr on BN, which was 2.2 eV too low. Three more were stopped unfinished.", "properties": {"electron barrier": {"bar": "missed, with an error in a change of substrate of 0.63 eV, against a bar of 0.40 and 1.31 for predicting no change", "least_change_taken_as_resolved": "0.65 eV"}, "hole barrier": {"bar": "missed, with an error in a change of substrate of 0.80 eV, against a bar of 0.40 and 1.71 for predicting no change", "least_change_taken_as_resolved": "0.8 eV"}}, "failed": {"a barrier's change between two metals on one substrate": "an error of 0.44 eV, against a bar of 0.40 and 0.38 for predicting no change", "work of separation": "an error in a change of 1.04 J/m², against a bar of 0.45 and 0.54 for predicting no change"}}, "known_limit": "Against measurements of liquid metals on crystals with a gap, this method's works of separation did worse than predicting no change. They are those of ideal, clean faces, and can be many times the measured ones, above all on diamond, SiC and nitrides.", "warnings": ["Only those faces of As₂O₅ that have small cells were tried, so it may have one of lower energy.", "Nothing tests how far the two crystals would react in time, or whether this interface could be grown. Other faces, endings or oxygen contents can give very different values."], "caution": "Some of these results are doubtful; see the notes after them.", "substrate": {"formula": "As2O5", "space_group": "P2_12_12_1", "lattice_lengths_A": [4.635, 8.477, 8.655], "face": "(100)", "cells_in_the_ending": 1, "outer_planes_before_relaxing": "O, O₂ at 0.8 Å, As₂O at 1.2 Å, O at 1.4 Å (the cut goes through a plane of As₂O₃, and leaves it partly filled, with As₂O₂)", "on_the_relaxed_bare_face": "each element's outermost atom lies at a depth of 0.0 Å for O and 1.2 Å for As", "hse06_gap_eV": 3.79, "r2scan_rvv10_gap_without_spin_orbit_coupling_eV": 2.52, "spin_orbit_coupling_included": true, "bare_ionisation_energy_eV": 9.81, "bare_electron_affinity_eV": 6.02}, "film": {"formula": "NiB", "space_group": "Cmcm", "lattice_lengths_A": [2.908, 7.304, 2.959], "face": "(010)", "cells_in_the_ending": 1, "outer_planes_before_relaxing": "Ni, B at 0.6 Å, B at 1.6 Å, Ni at 2.1 Å", "on_the_relaxed_bare_face": "each element's outermost atom lies at a depth of 0.0 Å for Ni and 0.4 Å for B", "note": "The lattice lengths are the unstrained crystal's, and the bare levels the strained film's.", "bare_work_function_eV": 5.19}, "fit": "9 cells of NiB(010) on 1 of As₂O₅(100), with [100] along [010], in 73.4 Å² and 220 atoms; the film is strained by −2.5% and −2.8% in the plane and +2.6% along its normal", "values": {"electron_barrier_eV": 0.41, "hole_barrier_eV": 3.38, "work_of_separation_J_per_m2": 1.38, "shortest_distance_across_A": 1.86, "interface_dipole_eV": -1.24}, "standard_errors": {"electron_barrier_eV": 0.2, "hole_barrier_eV": 0.2, "interface_dipole_eV": 0.2}, "definitions": {"electron_barrier_eV": "The substrate's conduction edge less the Fermi level.", "hole_barrier_eV": "The Fermi level less the substrate's valence edge.", "work_of_separation_J_per_m2": "The energy to part the interface into two relaxed slabs, with the film still strained.", "shortest_distance_across_A": "The shortest distance between an atom of the substrate and one of the film.", "interface_dipole_eV": "How far joining raises the film's levels against the substrate's, from where a common vacuum level puts them.", "standard_errors": "Rough allowances for tied endings, a field in a slab, charge in r²SCAN's bands or a semimetal's gap on the k-mesh. They aren't statistical, and leave out the method's own error."}, "search": ["the learned potential PET-MAD, with D3's dispersion, relaxed 30 placings of 3 pairs of endings, and has a work of separation of 1.51 J/m² for this one", "As₂O₅ ends, before relaxing and in one cell of its face, in O, O₂ at 0.8 Å, As₂O at 1.2 Å, O at 1.4 Å (the cut goes through a plane of As₂O₃, and leaves it partly filled, with As₂O₂)", "NiB ends, before relaxing and in one cell of its face, in Ni, B at 0.6 Å, B at 1.6 Å, Ni at 2.1 Å"], "other_endings": ["in the same DFT with As₂O₅ ending in AsO, AsO₂ at 1.2 Å, O at 1.4 Å, O at 1.8 Å (the cut goes through a plane of As₂O₃, and leaves it partly filled, with AsO), which ranks 0.53 J/m² behind: electron barrier 1.60 eV, hole barrier 2.19 eV, dipole −1.76 eV and work of separation 0.74 J/m², with a bare ionisation energy of 9.14 eV for As₂O₅ and Ni–O nearest across (its joined cell's furthest atom, of O, moved 1.53 Å; less sure, for states deep in a bare slab's gap and a rearranged joined cell)", "in the same DFT with As₂O₅ ending in AsO, O₂ at 0.9 Å, AsO₂ at 1.3 Å, AsO₂ at 2.2 Å (the cut goes through a plane of As₂O₃, and leaves it partly filled, with AsO), which ranks 0.53 J/m² behind: electron barrier 1.52 eV, hole barrier 2.26 eV, dipole −1.53 eV and work of separation 0.70 J/m², with a bare ionisation energy of 8.98 eV for As₂O₅ and Ni–O nearest across (its joined cell's furthest atom, of O, moved 1.60 Å; less sure, for states deep in a bare slab's gap, a rearranged joined cell and a rearranged bare slab)"], "bonding": "shortest distance across 1.86 Å (Ni–O, the film's atom first); contacts within 1.17 times their covalent radii and 0.7 Å of both atoms' shortest: Ni–O 5.5 per nm² at 1.86–2.03 Å, Ni–As 1.4 per nm² at 2.60 Å", "structure": {"cell_A": [[8.477, 0.0, 0.0], [0.0, 8.655, 0.0], [0.0, 0.0, 44.8]], "symbols": "O O O As As O O O O As As O O O O O O As As O O O O As As O O O O O O As As O O O O As As O O O O O O As As O O O O As As O O O O O O As As O O O O As As O O O O O O As As O O O O As As O O O O O O As As O O O O As As O O O O O O As As O O O O As As O O O Ni B B Ni Ni B B Ni Ni B B Ni Ni B B Ni Ni B B Ni Ni B B Ni Ni B B Ni Ni B B Ni Ni B B Ni Ni B B Ni Ni B B Ni Ni B B Ni Ni B B Ni Ni B B Ni Ni B B Ni Ni B B Ni Ni B B Ni Ni B B Ni Ni B B Ni Ni B B Ni Ni B B Ni Ni B B Ni Ni B B Ni Ni B B Ni Ni B B Ni Ni B B Ni Ni B B Ni", "substrate_atoms": 112, "positions_from_the_learned_potential_A": [[7.46, 2.21, 7.18], [1.59, 1.24, 8.07], [4.35, 1.17, 8.12], [5.56, 5.02, 8.44], [8.32, 1.66, 8.41], [1.89, 8.5, 8.27], [8.01, 0.11, 9.14], [4.28, 3.91, 9.04], [6.88, 4.63, 9.52], [4.47, 2.19, 9.35], [1.03, 7.98, 9.77], [4.97, 6.49, 9.4], [0.09, 2.74, 9.74], [6.08, 2.09, 10.01], [2.28, 6.63, 10.03], [8.32, 6.82, 10.36], [3.3, 2.15, 10.63], [7.14, 3.34, 10.74], [3.88, 6.78, 10.65], [1.43, 0.4, 11.02], [4.11, 8.43, 10.99], [8.43, 4.38, 11.61], [5.78, 3.91, 11.78], [8.2, 6.02, 11.86], [2.97, 0.9, 11.88], [7.52, 2.02, 11.96], [4.02, 5.79, 12.0], [6.59, 6.43, 12.22], [1.92, 2.17, 12.69], [4.45, 1.44, 12.8], [0.96, 6.45, 12.91], [5.52, 5.15, 13.02], [0.28, 1.87, 13.08], [2.69, 8.3, 13.16], [0.04, 0.21, 13.36], [4.28, 4.12, 13.84], [6.92, 4.7, 14.05], [4.52, 2.46, 14.14], [1.29, 7.8, 14.17], [5.16, 6.54, 14.23], [0.18, 2.88, 14.41], [6.15, 2.18, 14.56], [2.33, 6.5, 14.96], [8.29, 7.21, 15.11], [3.31, 2.22, 15.29], [7.19, 3.48, 15.35], [3.96, 6.78, 15.38], [1.56, 0.37, 15.47], [4.2, 8.45, 15.68], [8.44, 4.53, 16.16], [5.79, 3.96, 16.37], [8.2, 6.2, 16.46], [2.95, 0.85, 16.49], [7.55, 2.11, 16.55], [4.06, 5.78, 16.73], [6.56, 6.48, 16.88], [1.91, 2.15, 17.28], [4.42, 1.45, 17.43], [0.92, 6.44, 17.61], [5.53, 5.18, 17.67], [0.28, 1.87, 17.7], [2.68, 8.29, 17.79], [0.04, 0.21, 18.0], [4.28, 4.12, 18.48], [6.92, 4.7, 18.69], [4.52, 2.46, 18.78], [1.29, 7.8, 18.81], [5.16, 6.54, 18.86], [0.18, 2.88, 19.05], [6.15, 2.18, 19.2], [2.33, 6.5, 19.6], [8.29, 7.21, 19.74], [3.31, 2.22, 19.93], [7.19, 3.48, 19.99], [3.96, 6.78, 20.02], [1.56, 0.37, 20.1], [4.2, 8.45, 20.31], [8.43, 4.52, 20.81], [5.79, 3.96, 21.03], [8.21, 6.19, 21.07], [2.94, 0.85, 21.1], [7.55, 2.15, 21.26], [4.08, 5.81, 21.4], [6.62, 6.47, 21.6], [1.91, 2.16, 21.96], [4.42, 1.44, 22.07], [1.04, 6.42, 22.09], [5.53, 5.17, 22.32], [0.29, 1.83, 22.36], [2.73, 8.31, 22.42], [0.11, 0.17, 22.56], [4.32, 4.07, 23.18], [6.94, 4.64, 23.37], [4.6, 2.41, 23.41], [1.34, 7.71, 23.34], [5.2, 6.41, 23.62], [0.18, 2.6, 23.9], [6.21, 2.12, 23.79], [2.4, 6.42, 24.09], [8.31, 7.12, 24.14], [3.55, 2.18, 24.76], [7.27, 3.47, 24.61], [3.96, 6.59, 24.75], [1.62, 0.28, 24.75], [4.27, 8.29, 24.96], [0.08, 4.54, 25.34], [6.44, 3.21, 26.04], [8.25, 6.23, 25.58], [3.04, 0.71, 25.63], [3.99, 5.76, 26.17], [6.73, 6.49, 26.2], [1.09, 6.77, 26.45], [3.67, 4.99, 37.62], [2.25, 3.54, 37.18], [2.25, 4.99, 36.12], [0.84, 3.54, 35.5], [2.25, 4.99, 33.99], [0.84, 3.54, 33.41], [0.84, 4.99, 32.39], [2.26, 3.54, 31.81], [3.69, 4.98, 30.3], [2.25, 3.53, 29.7], [2.26, 4.97, 28.69], [0.84, 3.55, 28.2], [3.67, 2.1, 37.62], [2.25, 0.66, 37.18], [2.25, 2.1, 36.12], [0.84, 0.66, 35.5], [2.25, 2.1, 33.99], [0.84, 0.66, 33.41], [0.83, 2.1, 32.39], [2.26, 0.66, 31.82], [3.67, 2.08, 30.27], [2.26, 0.67, 29.67], [2.22, 2.11, 28.65], [0.81, 0.66, 28.23], [3.67, 7.87, 37.62], [2.25, 6.43, 37.18], [2.25, 7.87, 36.12], [0.84, 6.43, 35.5], [2.25, 7.87, 33.99], [0.84, 6.43, 33.41], [0.84, 7.87, 32.39], [2.27, 6.43, 31.82], [3.69, 7.89, 30.28], [2.32, 6.43, 29.71], [2.3, 7.86, 28.71], [0.88, 6.42, 28.27], [6.49, 4.99, 37.62], [5.08, 3.54, 37.18], [5.08, 4.99, 36.12], [3.66, 3.54, 35.5], [5.08, 4.99, 33.99], [3.66, 3.54, 33.41], [3.67, 4.98, 32.39], [5.08, 3.53, 31.8], [6.48, 4.98, 30.26], [5.1, 3.52, 29.61], [5.12, 4.97, 28.65], [3.64, 3.55, 28.18], [6.49, 2.1, 37.62], [5.08, 0.66, 37.18], [5.08, 2.1, 36.12], [3.66, 0.66, 35.5], [5.08, 2.1, 33.99], [3.66, 0.66, 33.41], [3.66, 2.1, 32.39], [5.08, 0.67, 31.81], [6.48, 2.11, 30.26], [5.03, 0.66, 29.59], [5.06, 2.09, 28.59], [3.56, 0.7, 27.97], [6.49, 7.87, 37.62], [5.08, 6.43, 37.18], [5.08, 7.87, 36.12], [3.66, 6.43, 35.5], [5.08, 7.87, 33.99], [3.66, 6.43, 33.41], [3.67, 7.87, 32.39], [5.08, 6.42, 31.81], [6.46, 7.86, 30.29], [5.07, 6.43, 29.65], [5.01, 7.87, 28.61], [3.7, 6.32, 28.08], [0.84, 4.99, 37.62], [7.9, 3.54, 37.18], [7.9, 4.99, 36.12], [6.49, 3.54, 35.5], [7.9, 4.99, 33.99], [6.49, 3.54, 33.41], [6.48, 4.98, 32.39], [7.89, 3.55, 31.8], [0.84, 5.01, 30.31], [7.87, 3.53, 29.64], [7.88, 4.99, 28.68], [6.5, 3.49, 28.0], [0.84, 2.1, 37.62], [7.9, 0.66, 37.18], [7.9, 2.1, 36.12], [6.49, 0.66, 35.5], [7.9, 2.1, 33.99], [6.49, 0.66, 33.41], [6.49, 2.1, 32.38], [7.88, 0.66, 31.81], [0.82, 2.11, 30.32], [7.88, 0.66, 29.7], [7.9, 2.09, 28.62], [6.49, 0.63, 28.19], [0.84, 7.87, 37.62], [7.9, 6.43, 37.18], [7.9, 7.87, 36.12], [6.49, 6.43, 35.5], [7.9, 7.87, 33.99], [6.49, 6.43, 33.41], [6.48, 7.87, 32.39], [7.89, 6.42, 31.82], [0.84, 7.87, 30.33], [7.88, 6.43, 29.71], [7.89, 7.87, 28.71], [6.48, 6.48, 28.12]], "relaxed_positions_A": [[7.46, 2.21, 7.18], [1.59, 1.24, 8.07], [4.35, 1.17, 8.12], [5.56, 5.02, 8.44], [8.32, 1.66, 8.41], [1.89, 8.5, 8.27], [8.01, 0.11, 9.14], [4.28, 3.91, 9.04], [6.88, 4.63, 9.52], [4.47, 2.19, 9.35], [1.03, 7.98, 9.77], [4.97, 6.49, 9.4], [0.09, 2.74, 9.74], [6.08, 2.09, 10.01], [2.28, 6.63, 10.03], [8.32, 6.82, 10.36], [3.3, 2.15, 10.63], [7.14, 3.34, 10.74], [3.88, 6.78, 10.65], [1.43, 0.4, 11.02], [4.11, 8.43, 10.99], [8.43, 4.38, 11.61], [5.78, 3.91, 11.78], [8.2, 6.02, 11.86], [2.97, 0.9, 11.88], [7.52, 2.02, 11.96], [4.02, 5.79, 12.0], [6.59, 6.43, 12.22], [1.92, 2.17, 12.69], [4.45, 1.44, 12.8], [0.96, 6.45, 12.91], [5.52, 5.15, 13.02], [0.28, 1.87, 13.08], [2.69, 8.3, 13.16], [0.04, 0.21, 13.36], [4.28, 4.12, 13.84], [6.92, 4.7, 14.05], [4.52, 2.46, 14.14], [1.29, 7.8, 14.17], [5.16, 6.54, 14.23], [0.18, 2.88, 14.41], [6.15, 2.18, 14.56], [2.33, 6.5, 14.96], [8.29, 7.21, 15.11], [3.31, 2.22, 15.29], [7.19, 3.48, 15.35], [3.96, 6.78, 15.38], [1.56, 0.37, 15.47], [4.2, 8.45, 15.68], [8.44, 4.53, 16.16], [5.79, 3.96, 16.37], [8.2, 6.2, 16.46], [2.95, 0.85, 16.49], [7.55, 2.11, 16.55], [4.06, 5.78, 16.73], [6.56, 6.48, 16.88], [1.91, 2.15, 17.28], [4.42, 1.45, 17.43], [0.92, 6.44, 17.61], [5.53, 5.18, 17.67], [0.28, 1.87, 17.7], [2.68, 8.29, 17.79], [0.04, 0.21, 18.0], [4.28, 4.12, 18.48], [6.92, 4.7, 18.69], [4.52, 2.46, 18.78], [1.29, 7.8, 18.81], [5.16, 6.54, 18.86], [0.18, 2.88, 19.05], [6.15, 2.18, 19.2], [2.33, 6.5, 19.6], [8.29, 7.21, 19.74], [3.31, 2.22, 19.93], [7.19, 3.48, 19.99], [3.96, 6.78, 20.02], [1.56, 0.37, 20.1], [4.2, 8.45, 20.31], [8.42, 4.53, 20.78], [5.79, 3.97, 21.0], [8.19, 6.19, 21.07], [2.94, 0.85, 21.12], [7.56, 2.16, 21.24], [4.07, 5.8, 21.38], [6.59, 6.47, 21.57], [1.9, 2.15, 21.95], [4.41, 1.44, 22.07], [1.01, 6.41, 22.09], [5.52, 5.17, 22.32], [0.28, 1.81, 22.36], [2.72, 8.28, 22.39], [0.08, 0.15, 22.51], [4.31, 4.07, 23.14], [6.94, 4.64, 23.32], [4.59, 2.41, 23.41], [1.32, 7.71, 23.34], [5.17, 6.41, 23.6], [0.17, 2.6, 23.88], [6.21, 2.13, 23.78], [2.38, 6.43, 24.07], [8.28, 7.13, 24.14], [3.52, 2.19, 24.71], [7.27, 3.5, 24.6], [3.94, 6.61, 24.75], [1.59, 0.29, 24.67], [4.24, 8.3, 24.98], [0.1, 4.57, 25.27], [6.44, 3.26, 26.03], [8.25, 6.24, 25.58], [2.98, 0.72, 25.64], [3.96, 5.75, 26.15], [6.72, 6.47, 26.21], [1.08, 6.78, 26.45], [3.71, 4.97, 37.71], [2.3, 3.53, 37.27], [2.3, 4.97, 36.21], [0.88, 3.53, 35.59], [2.29, 4.97, 34.07], [0.88, 3.53, 33.5], [0.88, 4.97, 32.46], [2.3, 3.53, 31.89], [3.73, 4.96, 30.37], [2.29, 3.52, 29.79], [2.31, 4.96, 28.74], [0.9, 3.53, 28.28], [3.71, 2.09, 37.71], [2.3, 0.64, 37.27], [2.3, 2.09, 36.21], [0.88, 0.64, 35.59], [2.29, 2.08, 34.07], [0.88, 0.64, 33.5], [0.87, 2.09, 32.47], [2.3, 0.64, 31.89], [3.72, 2.08, 30.38], [2.3, 0.65, 29.74], [2.27, 2.09, 28.73], [0.84, 0.64, 28.3], [3.71, 7.86, 37.71], [2.3, 6.41, 37.27], [2.3, 7.86, 36.21], [0.88, 6.41, 35.59], [2.29, 7.86, 34.07], [0.88, 6.41, 33.5], [0.88, 7.85, 32.46], [2.31, 6.41, 31.89], [3.73, 7.87, 30.38], [2.37, 6.41, 29.74], [2.37, 7.85, 28.77], [0.94, 6.42, 28.27], [6.53, 4.97, 37.71], [5.12, 3.53, 37.27], [5.12, 4.97, 36.21], [3.71, 3.53, 35.59], [5.12, 4.97, 34.07], [3.71, 3.53, 33.5], [3.71, 4.96, 32.47], [5.13, 3.52, 31.88], [6.53, 4.97, 30.34], [5.16, 3.51, 29.69], [5.14, 4.95, 28.71], [3.68, 3.51, 28.28], [6.53, 2.09, 37.71], [5.12, 0.64, 37.27], [5.12, 2.09, 36.21], [3.71, 0.64, 35.59], [5.12, 2.08, 34.07], [3.71, 0.64, 33.5], [3.71, 2.09, 32.47], [5.12, 0.65, 31.89], [6.52, 2.08, 30.35], [5.1, 0.64, 29.7], [5.12, 2.08, 28.66], [3.67, 0.66, 28.14], [6.53, 7.86, 37.71], [5.12, 6.41, 37.27], [5.12, 7.86, 36.21], [3.71, 6.41, 35.59], [5.12, 7.86, 34.07], [3.71, 6.41, 33.5], [3.71, 7.86, 32.47], [5.12, 6.41, 31.89], [6.5, 7.85, 30.37], [5.1, 6.42, 29.69], [5.07, 7.85, 28.66], [3.75, 6.31, 28.06], [0.88, 4.97, 37.71], [7.95, 3.53, 37.27], [7.95, 4.97, 36.21], [6.53, 3.53, 35.59], [7.94, 4.97, 34.07], [6.53, 3.53, 33.5], [6.53, 4.97, 32.46], [7.93, 3.54, 31.87], [0.88, 4.99, 30.38], [7.91, 3.52, 29.7], [7.95, 4.98, 28.72], [6.55, 3.55, 28.04], [0.88, 2.09, 37.71], [7.95, 0.64, 37.27], [7.95, 2.09, 36.21], [6.53, 0.64, 35.59], [7.94, 2.08, 34.07], [6.53, 0.64, 33.5], [6.54, 2.09, 32.46], [7.93, 0.64, 31.88], [0.86, 2.09, 30.4], [7.92, 0.65, 29.78], [7.94, 2.08, 28.67], [6.54, 0.61, 28.27], [0.88, 7.86, 37.71], [7.95, 6.41, 37.27], [7.95, 7.86, 36.21], [6.53, 6.41, 35.59], [7.94, 7.86, 34.07], [6.53, 6.41, 33.5], [6.53, 7.85, 32.46], [7.93, 6.41, 31.88], [0.89, 7.84, 30.39], [7.93, 6.41, 29.75], [7.93, 7.85, 28.76], [6.51, 6.4, 28.12]], "largest_force_eV_per_A": 0.067}, "notes_on_the_results": {"warnings": ["As₂O₅'s bare levels, and so the dipole, are those of its partly filled plane, and may be far from a real surface's. So may the line-up, where the crystals hardly bond.", "The Fermi level has reached r²SCAN's own conduction band, whose carriers hold it back, so the barriers are less sure. The edges are read just behind the relaxed atoms."]}, "run_times": ["structure search with the learned potential PET-MAD and D3 (220 atoms): 1,252 s on 16 vCPUs (AMD EPYC).", "r²SCAN+rVV10 potentials and edges of a bulk crystal in our DFT code (28 atoms): 23 s on 16 vCPUs (Intel Xeon).", "HSE06 band edges of a bulk crystal in our DFT code (28 atoms): 14 s on 60 vCPUs (AMD EPYC).", "r²SCAN+rVV10 relaxation of a slab in our DFT code, 7 runs (108 to 220 atoms): 58 to 1,321 s each on 16 vCPUs (AMD EPYC, Intel Xeon).", "r²SCAN+rVV10 single point of a slab in our DFT code, 7 runs (108 to 220 atoms): 105 to 982 s each on 16 vCPUs (AMD EPYC, Intel Xeon)."]}